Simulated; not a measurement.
{"material": "Fm-3m ZrC(100) on C2/c Y₂MoO₆(110)", "family": "metals on semiconductors and insulators", "design": {"substrate": "Y2MoO6", "film": "ZrC", "fit": 1}, "method": "One abrupt interface between two stoichiometric slabs in vacuum, at 0 K, with the film strained to the substrate. Indices are on the axes of each space group's standard setting. Each crystal was relaxed beforehand in r²SCAN+rVV10 in VASP. The learned potential PET-MAD ranked its faces and endings, and with D3 chose the arrangement, and but for magnetic metals and some other magnets set the film's thinning and inner displacements and each slab's far face, which DFT holds as they are. r²SCAN+rVV10 in our DFT code (PAW, 480 eV, dipole correction) relaxed up to 6 Å on each side of the interface, and the same atoms of each slab alone, for up to three pairs of endings. The values are those of the pair with the highest work of separation less the cost of its two cuts, which is the potential's less what the bare slabs gain in DFT. Band edges are those of the unstrained bulk crystals in HSE06, plus any spin–orbit shift from r²SCAN in VASP, lined up by the atoms' potentials in each slab's middle, and followed to the interface along any field there.", "check_against_measurements": {"summary": "The barriers were compared with published measurements on 249 pairs, whatever face was measured and with a pair's two barriers related by its measured gap, and were 0.45 eV off for electrons and 0.53 for holes (root mean square), with the largest misses on wide gaps. Their differences between two substrates under one metal beat predicting none, though for electrons only narrowly without the gaps of over 5 eV, but those between two metals on one substrate didn't: they were 0.44 eV off against 0.38, though 70% of those measured at 0.2 eV or more had the right sign. The works were compared with those of 62 pairs, mostly from liquid drops on ceramics or glass and then raised by 28% (the median by which the solid metals' calculated surface energies exceed their liquids' measured surface tensions), and were 0.76 J/m² too high on average, most of all on nitrides, SiC and diamond, and their differences were worse than predicting none (1.04 against 0.54 J/m²). The dipole is unchecked. Where two metals' barriers were calculated to differ by 0.65 eV or more, the measured difference was typically a third of that, so a ranking of metals is the calculation's, and may not hold in real contacts. The 25 electron barriers that were calculated at 0.6 eV or less, with 1.5 eV or more for holes, were 0.5 eV too low on average. About a fifth of the library was added after this comparison: most of its magnets, ordered alloys and semimetals, every crystal of over 24 atoms, and those with Pr, Nd or a noble gas. Eleven electron barriers with those metals, seven of them Cr's, were then 0.77 eV off, or 0.43 without Cr on BN, which was 2.2 eV too low. Three more were stopped unfinished.", "properties": {"electron barrier": {"bar": "missed, with an error in a change of substrate of 0.63 eV, against a bar of 0.40 and 1.31 for predicting no change", "least_change_taken_as_resolved": "0.65 eV"}, "hole barrier": {"bar": "missed, with an error in a change of substrate of 0.80 eV, against a bar of 0.40 and 1.71 for predicting no change", "least_change_taken_as_resolved": "0.8 eV"}}, "failed": {"a barrier's change between two metals on one substrate": "an error of 0.44 eV, against a bar of 0.40 and 0.38 for predicting no change", "work of separation": "an error in a change of 1.04 J/m², against a bar of 0.45 and 0.54 for predicting no change"}}, "warnings": ["Only those faces of Y₂MoO₆ that have small cells were tried, so it may have one of lower energy.", "Nothing tests how far the two crystals would react in time, or whether this interface could be grown. Other faces, endings or oxygen contents can give very different values."], "caution": "Some of these results are doubtful; see the notes after them.", "substrate": {"formula": "Y2MoO6", "space_group": "C2/c", "lattice_lengths_A": [16.307, 10.98, 5.335], "face": "(110)", "cells_in_the_ending": 1, "outer_planes_before_relaxing": "O, O₂ at 1.3 Å, Mo at 1.5 Å, YO₂ at 2.7 Å (the cut goes through a plane of YO₂, and leaves it partly filled, with O)", "on_the_relaxed_bare_face": "each element's outermost atom lies at a depth of 0.0 Å for O, 1.4 Å for Mo and 2.8 Å for Y", "hse06_gap_eV": 3.33, "r2scan_rvv10_gap_without_spin_orbit_coupling_eV": 2.3, "spin_orbit_coupling_included": true, "bare_ionisation_energy_eV": 8.73, "bare_electron_affinity_eV": 5.4}, "film": {"formula": "ZrC", "space_group": "Fm-3m", "lattice_lengths_A": [4.705, 4.705, 4.705], "face": "(100)", "cells_in_the_ending": 1, "outer_planes_before_relaxing": "ZrC, ZrC at 2.4 Å", "on_the_relaxed_bare_face": "each element's outermost atom lies at a depth of 0.0 Å for C and 0.1 Å for Zr", "note": "The lattice lengths are the unstrained crystal's, and the bare levels the strained film's.", "bare_work_function_eV": 4.13}, "fit": "9 cells of ZrC(100) on 2 of Y₂MoO₆(110), with [011] along [1-12], in 101.3 Å² and 306 atoms; the film is strained by +3.1% and −1.4% in the plane and −0.2% along its normal", "values": {"electron_barrier_eV": 0.79, "hole_barrier_eV": 2.54, "work_of_separation_J_per_m2": 1.23, "shortest_distance_across_A": 1.85, "interface_dipole_eV": -2.06}, "standard_errors": {}, "definitions": {"electron_barrier_eV": "The substrate's conduction edge less the Fermi level.", "hole_barrier_eV": "The Fermi level less the substrate's valence edge.", "work_of_separation_J_per_m2": "The energy to part the interface into two relaxed slabs, with the film still strained.", "shortest_distance_across_A": "The shortest distance between an atom of the substrate and one of the film.", "interface_dipole_eV": "How far joining raises the film's levels against the substrate's, from where a common vacuum level puts them."}, "search": ["the learned potential PET-MAD, with D3's dispersion, relaxed 32 placings of 2 pairs of endings, and has a work of separation of 1.33 J/m² for this one", "Y₂MoO₆ ends, before relaxing and in one cell of its face, in O, O₂ at 1.3 Å, Mo at 1.5 Å, YO₂ at 2.7 Å (the cut goes through a plane of YO₂, and leaves it partly filled, with O)", "ZrC ends, before relaxing and in one cell of its face, in ZrC, ZrC at 2.4 Å"], "other_endings": ["in the same DFT with Y₂MoO₆ ending in O, MoO at 1.2 Å, O at 1.5 Å, YO at 2.1 Å (the cut goes through a plane of YO₂, and leaves it partly filled, with O), which ranks 0.44 J/m² behind: electron barrier 0.85 eV, hole barrier 2.48 eV, dipole −1.25 eV and work of separation 0.79 J/m², with a bare ionisation energy of 7.86 eV for Y₂MoO₆ and C–Mo nearest across (its joined cell's furthest atom, of O, moved 1.89 Å; less sure, for a rearranged joined cell)"], "bonding": "shortest distance across 1.85 Å (C–Mo, the film's atom first); contacts within 1.17 times their covalent radii and 0.7 Å of both atoms' shortest: C–Mo 2.0 per nm² at 1.85–2.18 Å, Zr–O 7.9 per nm² at 2.04–2.65 Å, C–Y 1.0 per nm² at 2.74 Å", "structure": {"cell_A": [[2.782, 9.493, 0.0], [-10.67, 0.0, 0.0], [0.0, 0.0, 53.76]], "symbols": "O O O Mo O O Y O Y O Mo O O O Y O O Y Y O O Y O O O Mo O Y O O Y O O O O Mo Mo O O O O Y O O Y O Mo O O O Y O O Y Y O O Y O O O Mo O Y O O Y O O O O Mo Mo O O O O Y O O Y O Mo O O O Y O O Y Y O O Y O O O Mo O Y O Y O O Mo O O O O O O Mo O O Y O Y O Mo O O O Y O O Y Y O O Y O O O Mo O Y O O Y O O O O Mo Mo O O O O Y O O Y O Mo O O O Y O O Y Y O O Y O O O Mo O Y O O Y O O O O Mo Mo O O O O Y O O Y O Mo O O O Y O O Y Y O O Y O O O Mo O Y O Y O O Mo O O O Zr C Zr C Zr C Zr C Zr C Zr C Zr C Zr C Zr C Zr C Zr C Zr C Zr C Zr C Zr C Zr C Zr C Zr C Zr C Zr C Zr C Zr C Zr C Zr C Zr C Zr C Zr C Zr C Zr C Zr C Zr C Zr C Zr C Zr C Zr C Zr C Zr C Zr C Zr C Zr C Zr C Zr C Zr C Zr C Zr C", "substrate_atoms": 216, "positions_from_the_learned_potential_A": [[-4.23, 6.34, 6.99], [-2.35, 4.64, 8.12], [-2.49, 7.62, 8.73], [-3.37, 6.09, 8.42], [-4.77, 2.14, 9.57], [-4.79, 5.85, 9.66], [-0.95, 4.06, 9.8], [-2.08, 5.65, 10.57], [-6.44, 7.57, 10.54], [-3.1, 0.33, 10.97], [-3.96, 1.95, 11.11], [-2.46, 2.98, 11.23], [-5.0, 3.78, 11.63], [-5.06, 7.31, 12.16], [-3.71, 5.59, 12.06], [-2.41, 7.69, 12.33], [-5.17, 1.38, 12.37], [-3.95, 9.16, 12.67], [-0.89, 3.4, 13.49], [-2.46, 1.58, 13.63], [-2.37, 4.99, 13.69], [-6.43, 6.94, 14.02], [-5.05, 5.22, 14.05], [-5.04, 8.71, 14.52], [-7.62, 9.39, 14.62], [-3.67, 1.02, 14.89], [-4.48, 2.62, 14.97], [-3.61, 4.89, 15.61], [-2.5, 6.86, 15.83], [-1.82, 3.26, 15.89], [-3.77, 8.6, 16.33], [-5.26, 6.72, 16.51], [-3.03, 0.78, 16.54], [-0.36, 1.17, 17.1], [-5.11, 4.16, 17.32], [-1.0, 2.81, 17.43], [-6.66, 6.61, 17.65], [-2.55, 5.26, 17.76], [-7.3, 8.25, 17.98], [-4.63, 8.65, 18.53], [-2.4, 2.7, 18.57], [-3.89, 0.82, 18.75], [-5.84, 6.16, 19.19], [-5.15, 2.56, 19.25], [-4.05, 4.54, 19.47], [-3.18, 6.81, 20.1], [-3.99, 8.41, 20.19], [-0.04, 0.03, 20.46], [-2.62, 0.72, 20.56], [-2.6, 4.18, 21.03], [-1.22, 2.46, 21.05], [-5.27, 4.42, 21.36], [-5.22, 7.86, 21.43], [-6.72, 6.01, 21.55], [-3.72, 0.27, 22.49], [-2.44, 7.91, 22.61], [-5.17, 1.87, 22.67], [-3.89, 3.83, 22.98], [-2.5, 2.1, 23.0], [-2.49, 5.56, 23.48], [-5.07, 6.25, 23.58], [-3.67, 7.37, 23.85], [-4.48, 8.97, 23.93], [-1.05, 1.75, 24.57], [-5.29, 3.72, 24.79], [-4.6, 0.12, 24.84], [-6.55, 5.46, 25.29], [-2.71, 3.58, 25.47], [-3.03, 7.13, 25.5], [-5.69, 7.52, 26.06], [-2.56, 1.02, 26.28], [-6.33, 9.16, 26.38], [-4.11, 3.47, 26.61], [-5.33, 2.12, 26.72], [-4.75, 5.11, 26.93], [-2.08, 5.51, 27.49], [-7.73, 9.05, 27.53], [-3.89, 7.18, 27.71], [-3.29, 3.02, 28.15], [-5.15, 8.91, 28.21], [-1.5, 1.39, 28.42], [-5.96, 3.66, 29.06], [-1.44, 5.27, 29.15], [-5.37, 6.38, 29.42], [-2.62, 7.07, 29.51], [-5.41, 1.01, 30.08], [-6.6, 8.82, 29.95], [-2.78, 1.25, 30.36], [-2.72, 4.71, 30.33], [-4.2, 2.84, 30.74], [-3.72, 6.61, 31.41], [-5.23, 4.84, 31.99], [-5.25, 8.1, 31.65], [-1.36, 0.7, 31.94], [-2.63, 8.47, 32.32], [-5.57, 2.39, 32.66], [-2.51, 3.18, 32.56], [-6.6, 4.31, 33.09], [-2.0, 5.9, 32.81], [-6.64, 8.28, 33.44], [-2.98, 0.62, 33.72], [-5.04, 1.8, 34.7], [-0.35, 0.4, 34.05], [-6.24, 3.91, 34.82], [-1.85, 0.81, 35.24], [-5.37, 7.47, 35.23], [-3.12, 2.44, 35.44], [-2.58, 6.76, 35.28], [1.1, 6.34, 6.99], [-7.69, 4.64, 8.12], [-7.83, 7.62, 8.73], [-8.71, 6.09, 8.42], [0.56, 2.14, 9.57], [0.55, 5.85, 9.66], [-6.28, 4.06, 9.8], [-7.42, 5.65, 10.57], [-1.11, 7.57, 10.54], [-8.43, 0.33, 10.97], [-9.29, 1.95, 11.11], [-7.79, 2.98, 11.23], [0.34, 3.78, 11.63], [0.28, 7.31, 12.16], [1.62, 5.59, 12.06], [-7.74, 7.69, 12.33], [0.16, 1.38, 12.37], [1.39, 9.16, 12.67], [-6.22, 3.4, 13.49], [-7.8, 1.58, 13.63], [-7.7, 4.99, 13.69], [-1.09, 6.94, 14.02], [0.28, 5.22, 14.05], [0.3, 8.71, 14.52], [-2.28, 9.39, 14.62], [-9.0, 1.02, 14.89], [-9.82, 2.62, 14.97], [-8.94, 4.89, 15.61], [-7.84, 6.86, 15.83], [-7.15, 3.26, 15.89], [1.56, 8.6, 16.33], [0.08, 6.72, 16.51], [-8.36, 0.78, 16.54], [-5.69, 1.17, 17.1], [0.23, 4.16, 17.32], [-6.33, 2.81, 17.43], [-1.32, 6.61, 17.65], [-7.89, 5.26, 17.76], [-1.96, 8.25, 17.98], [0.7, 8.65, 18.53], [-7.73, 2.7, 18.57], [-9.22, 0.82, 18.75], [-0.51, 6.16, 19.19], [0.18, 2.56, 19.25], [1.28, 4.54, 19.47], [-8.51, 6.81, 20.1], [1.34, 8.41, 20.19], [-5.37, 0.03, 20.46], [-7.95, 0.72, 20.56], [-7.94, 4.18, 21.03], [-6.55, 2.46, 21.05], [0.07, 4.42, 21.36], [0.12, 7.86, 21.43], [-1.39, 6.01, 21.55], [-9.06, 0.27, 22.49], [-7.78, 7.91, 22.61], [0.16, 1.87, 22.67], [-9.22, 3.83, 22.98], [-7.84, 2.1, 23.0], [-7.82, 5.56, 23.48], [0.27, 6.25, 23.58], [1.67, 7.37, 23.85], [0.85, 8.97, 23.93], [-6.39, 1.75, 24.57], [0.05, 3.72, 24.79], [-9.93, 0.12, 24.84], [-1.22, 5.46, 25.29], [-8.04, 3.58, 25.47], [-8.36, 7.13, 25.5], [-0.36, 7.52, 26.06], [-7.89, 1.02, 26.28], [-1.0, 9.16, 26.38], [-9.44, 3.47, 26.61], [0.0, 2.12, 26.72], [0.59, 5.11, 26.93], [-7.41, 5.51, 27.49], [-2.4, 9.05, 27.53], [1.45, 7.18, 27.71], [-8.63, 3.02, 28.15], [0.18, 8.91, 28.21], [-6.83, 1.39, 28.42], [-0.62, 3.66, 29.06], [-6.77, 5.27, 29.15], [-0.04, 6.38, 29.42], [-7.95, 7.07, 29.51], [-0.09, 1.05, 30.0], [-1.2, 8.82, 30.01], [-8.1, 1.29, 30.27], [-7.95, 4.72, 30.42], [-9.54, 2.91, 30.46], [1.6, 6.59, 31.3], [0.06, 4.86, 31.45], [0.07, 8.11, 31.76], [-6.83, 0.63, 31.88], [-7.95, 8.42, 31.78], [-0.04, 2.51, 32.34], [-8.06, 3.37, 32.68], [-1.12, 4.3, 32.75], [-7.39, 5.94, 33.15], [-1.03, 7.9, 33.64], [-8.45, 0.68, 33.33], [-9.56, 2.26, 34.13], [-1.87, 9.18, 35.38], [-0.19, 4.38, 34.25], [-3.69, 8.21, 35.6], [0.96, 8.34, 35.32], [-6.99, 0.56, 35.37], [-0.59, 2.17, 35.57], [-5.68, 7.16, 46.7], [-7.77, 6.1, 46.77], [-7.77, 6.1, 44.42], [-5.68, 7.16, 44.45], [-5.68, 7.16, 42.1], [-7.76, 6.1, 42.1], [-7.77, 6.1, 39.76], [-5.69, 7.16, 39.73], [-5.82, 7.14, 37.38], [-7.79, 6.1, 37.41], [1.74, 8.21, 46.7], [-0.34, 7.16, 46.77], [-0.34, 7.16, 44.42], [1.74, 8.21, 44.45], [1.75, 8.21, 42.1], [-0.34, 7.16, 42.1], [-0.34, 7.16, 39.77], [1.74, 8.21, 39.76], [1.73, 8.15, 37.3], [-0.36, 7.12, 37.53], [-1.51, 9.27, 46.7], [-3.59, 8.21, 46.77], [-3.59, 8.21, 44.42], [-1.51, 9.27, 44.45], [-1.5, 9.27, 42.1], [-3.59, 8.21, 42.1], [-3.6, 8.21, 39.79], [-1.5, 9.27, 39.74], [-1.4, 9.22, 37.45], [-3.63, 8.2, 37.46], [-6.61, 3.99, 46.7], [-8.69, 2.94, 46.77], [-8.69, 2.94, 44.42], [-6.61, 3.99, 44.45], [-6.6, 3.99, 42.1], [-8.69, 2.94, 42.1], [-8.66, 2.95, 39.78], [-6.61, 4.0, 39.72], [-6.56, 4.01, 37.34], [-8.69, 2.93, 37.37], [0.81, 5.05, 46.7], [-1.27, 3.99, 46.77], [-1.27, 3.99, 44.42], [0.81, 5.05, 44.45], [0.82, 5.05, 42.1], [-1.27, 3.99, 42.1], [-1.29, 3.99, 39.78], [0.83, 5.03, 39.74], [0.78, 5.04, 37.49], [-1.29, 4.07, 37.54], [-2.43, 6.1, 46.7], [-4.52, 5.05, 46.77], [-4.52, 5.05, 44.42], [-2.43, 6.1, 44.45], [-2.43, 6.1, 42.1], [-4.52, 5.05, 42.1], [-4.52, 5.07, 39.74], [-2.45, 6.13, 39.76], [-2.35, 6.02, 37.36], [-4.52, 5.04, 37.46], [-7.54, 0.83, 46.7], [-6.84, 9.27, 46.77], [-6.84, 9.27, 44.42], [-7.53, 0.83, 44.45], [-7.53, 0.83, 42.1], [-6.84, 9.27, 42.1], [-6.84, 9.25, 39.76], [-7.53, 0.83, 39.74], [-7.6, 0.93, 37.4], [-6.87, 9.28, 37.45], [-0.11, 1.88, 46.7], [-2.2, 0.83, 46.77], [-2.2, 0.83, 44.42], [-0.11, 1.88, 44.45], [-0.11, 1.88, 42.1], [-2.2, 0.83, 42.1], [-2.18, 0.82, 39.77], [-0.12, 1.88, 39.79], [-0.04, 1.89, 37.52], [-2.14, 0.75, 37.36], [-3.36, 2.94, 46.7], [-5.45, 1.88, 46.77], [-5.45, 1.89, 44.42], [-3.36, 2.94, 44.45], [-3.36, 2.94, 42.1], [-5.44, 1.88, 42.1], [-5.44, 1.89, 39.72], [-3.35, 2.92, 39.77], [-3.38, 3.02, 37.39], [-5.43, 1.95, 37.43]], "relaxed_positions_A": [[-4.23, 6.34, 6.99], [-2.35, 4.64, 8.12], [-2.49, 7.62, 8.73], [-3.37, 6.09, 8.42], [-4.77, 2.14, 9.57], [-4.79, 5.85, 9.66], [-0.95, 4.06, 9.8], [-2.08, 5.65, 10.57], [-6.44, 7.57, 10.54], [-3.1, 0.33, 10.97], [-3.96, 1.95, 11.11], [-2.46, 2.98, 11.23], [-5.0, 3.78, 11.63], [-5.06, 7.31, 12.16], [-3.71, 5.59, 12.06], [-2.41, 7.69, 12.33], [-5.17, 1.38, 12.37], [-3.95, 9.16, 12.67], [-0.89, 3.4, 13.49], [-2.46, 1.58, 13.63], [-2.37, 4.99, 13.69], [-6.43, 6.94, 14.02], [-5.05, 5.22, 14.05], [-5.04, 8.71, 14.52], [-7.62, 9.39, 14.62], [-3.67, 1.02, 14.89], [-4.48, 2.62, 14.97], [-3.61, 4.89, 15.61], [-2.5, 6.86, 15.83], [-1.82, 3.26, 15.89], [-3.77, 8.6, 16.33], [-5.26, 6.72, 16.51], [-3.03, 0.78, 16.54], [-0.36, 1.17, 17.1], [-5.11, 4.16, 17.32], [-1.0, 2.81, 17.43], [-6.66, 6.61, 17.65], [-2.55, 5.26, 17.76], [-7.3, 8.25, 17.98], [-4.63, 8.65, 18.53], [-2.4, 2.7, 18.57], [-3.89, 0.82, 18.75], [-5.84, 6.16, 19.19], [-5.15, 2.56, 19.25], [-4.05, 4.54, 19.47], [-3.18, 6.81, 20.1], [-3.99, 8.41, 20.19], [-0.04, 0.03, 20.46], [-2.62, 0.72, 20.56], [-2.6, 4.18, 21.03], [-1.22, 2.46, 21.05], [-5.27, 4.42, 21.36], [-5.22, 7.86, 21.43], [-6.72, 6.01, 21.55], [-3.72, 0.27, 22.49], [-2.44, 7.91, 22.61], [-5.17, 1.87, 22.67], [-3.89, 3.83, 22.98], [-2.5, 2.1, 23.0], [-2.49, 5.56, 23.48], [-5.07, 6.25, 23.58], [-3.67, 7.37, 23.85], [-4.48, 8.97, 23.93], [-1.05, 1.75, 24.57], [-5.29, 3.72, 24.79], [-4.6, 0.12, 24.84], [-6.55, 5.46, 25.29], [-2.71, 3.58, 25.47], [-3.03, 7.13, 25.5], [-5.69, 7.52, 26.06], [-2.56, 1.02, 26.28], [-6.33, 9.16, 26.38], [-4.11, 3.47, 26.61], [-5.33, 2.12, 26.72], [-4.75, 5.11, 26.93], [-2.08, 5.51, 27.49], [-7.73, 9.05, 27.53], [-3.89, 7.18, 27.71], [-3.29, 3.02, 28.15], [-5.15, 8.91, 28.21], [-1.5, 1.39, 28.42], [-5.96, 3.66, 29.06], [-1.44, 5.27, 29.15], [-5.37, 6.38, 29.42], [-2.62, 7.07, 29.51], [-5.41, 1.02, 30.07], [-6.58, 8.81, 29.99], [-2.78, 1.26, 30.35], [-2.74, 4.71, 30.31], [-4.21, 2.84, 30.78], [-3.7, 6.6, 31.43], [-5.23, 4.83, 31.95], [-5.23, 8.09, 31.67], [-1.35, 0.68, 31.94], [-2.57, 8.49, 32.23], [-5.58, 2.39, 32.64], [-2.53, 3.24, 32.56], [-6.61, 4.3, 33.05], [-1.95, 5.93, 32.78], [-6.65, 8.29, 33.48], [-3.0, 0.66, 33.66], [-5.07, 1.84, 34.72], [-0.37, 0.38, 34.03], [-6.25, 3.94, 34.77], [-1.89, 0.84, 35.21], [-5.34, 7.5, 35.23], [-3.13, 2.41, 35.43], [-2.56, 6.79, 35.26], [1.1, 6.34, 6.99], [-7.69, 4.64, 8.12], [-7.83, 7.62, 8.73], [-8.71, 6.09, 8.42], [0.56, 2.14, 9.57], [0.55, 5.85, 9.66], [-6.28, 4.06, 9.8], [-7.42, 5.65, 10.57], [-1.11, 7.57, 10.54], [-8.43, 0.33, 10.97], [-9.29, 1.95, 11.11], [-7.79, 2.98, 11.23], [0.34, 3.78, 11.63], [0.28, 7.31, 12.16], [1.62, 5.59, 12.06], [-7.74, 7.69, 12.33], [0.16, 1.38, 12.37], [1.39, 9.16, 12.67], [-6.22, 3.4, 13.49], [-7.8, 1.58, 13.63], [-7.7, 4.99, 13.69], [-1.09, 6.94, 14.02], [0.28, 5.22, 14.05], [0.3, 8.71, 14.52], [-2.28, 9.39, 14.62], [-9.0, 1.02, 14.89], [-9.82, 2.62, 14.97], [-8.94, 4.89, 15.61], [-7.84, 6.86, 15.83], [-7.15, 3.26, 15.89], [1.56, 8.6, 16.33], [0.08, 6.72, 16.51], [-8.36, 0.78, 16.54], [-5.69, 1.17, 17.1], [0.23, 4.16, 17.32], [-6.33, 2.81, 17.43], [-1.32, 6.61, 17.65], [-7.89, 5.26, 17.76], [-1.96, 8.25, 17.98], [0.7, 8.65, 18.53], [-7.73, 2.7, 18.57], [-9.22, 0.82, 18.75], [-0.51, 6.16, 19.19], [0.18, 2.56, 19.25], [1.28, 4.54, 19.47], [-8.51, 6.81, 20.1], [1.34, 8.41, 20.19], [-5.37, 0.03, 20.46], [-7.95, 0.72, 20.56], [-7.94, 4.18, 21.03], [-6.55, 2.46, 21.05], [0.07, 4.42, 21.36], [0.12, 7.86, 21.43], [-1.39, 6.01, 21.55], [-9.06, 0.27, 22.49], [-7.78, 7.91, 22.61], [0.16, 1.87, 22.67], [-9.22, 3.83, 22.98], [-7.84, 2.1, 23.0], [-7.82, 5.56, 23.48], [0.27, 6.25, 23.58], [1.67, 7.37, 23.85], [0.85, 8.97, 23.93], [-6.39, 1.75, 24.57], [0.05, 3.72, 24.79], [-9.93, 0.12, 24.84], [-1.22, 5.46, 25.29], [-8.04, 3.58, 25.47], [-8.36, 7.13, 25.5], [-0.36, 7.52, 26.06], [-7.89, 1.02, 26.28], [-1.0, 9.16, 26.38], [-9.44, 3.47, 26.61], [0.0, 2.12, 26.72], [0.59, 5.11, 26.93], [-7.41, 5.51, 27.49], [-2.4, 9.05, 27.53], [1.45, 7.18, 27.71], [-8.63, 3.02, 28.15], [0.18, 8.91, 28.21], [-6.83, 1.39, 28.42], [-0.62, 3.66, 29.06], [-6.77, 5.27, 29.15], [-0.04, 6.38, 29.42], [-7.95, 7.07, 29.51], [-0.08, 1.04, 29.99], [-1.21, 8.82, 30.07], [-8.1, 1.28, 30.25], [-7.96, 4.72, 30.4], [-9.55, 2.9, 30.49], [1.62, 6.58, 31.33], [0.07, 4.85, 31.43], [0.12, 8.1, 31.76], [-6.83, 0.62, 31.88], [-7.92, 8.41, 31.77], [-0.07, 2.51, 32.33], [-8.07, 3.35, 32.65], [-1.1, 4.31, 32.74], [-7.41, 5.93, 33.1], [-1.02, 7.93, 33.66], [-8.48, 0.68, 33.29], [-9.57, 2.25, 34.14], [-1.87, 9.22, 35.37], [-0.16, 4.39, 34.23], [-3.66, 8.25, 35.6], [0.88, 8.43, 35.34], [-7.0, 0.6, 35.37], [-0.59, 2.15, 35.56], [-5.68, 7.17, 46.71], [-7.77, 6.12, 46.79], [-7.77, 6.12, 44.43], [-5.68, 7.17, 44.47], [-5.68, 7.17, 42.12], [-7.76, 6.12, 42.12], [-7.77, 6.11, 39.78], [-5.68, 7.18, 39.74], [-5.8, 7.15, 37.38], [-7.79, 6.13, 37.42], [1.74, 8.23, 46.71], [-0.34, 7.17, 46.79], [-0.34, 7.18, 44.43], [1.74, 8.23, 44.47], [1.75, 8.23, 42.12], [-0.34, 7.17, 42.12], [-0.34, 7.17, 39.78], [1.74, 8.23, 39.77], [1.74, 8.15, 37.37], [-0.34, 7.12, 37.54], [-1.5, 9.28, 46.71], [-3.59, 8.23, 46.79], [-3.59, 8.23, 44.43], [-1.5, 9.28, 44.47], [-1.5, 9.28, 42.12], [-3.59, 8.23, 42.12], [-3.6, 8.22, 39.8], [-1.5, 9.28, 39.74], [-1.41, 9.24, 37.47], [-3.63, 8.22, 37.46], [-6.61, 4.01, 46.71], [-8.69, 2.95, 46.79], [-8.69, 2.96, 44.43], [-6.61, 4.01, 44.47], [-6.6, 4.01, 42.12], [-8.69, 2.96, 42.12], [-8.67, 2.97, 39.79], [-6.61, 4.02, 39.74], [-6.57, 4.03, 37.4], [-8.69, 2.95, 37.38], [0.82, 5.06, 46.71], [-1.27, 4.01, 46.79], [-1.27, 4.01, 44.43], [0.82, 5.06, 44.47], [0.82, 5.07, 42.12], [-1.27, 4.01, 42.12], [-1.28, 4.0, 39.79], [0.84, 5.05, 39.75], [0.79, 5.05, 37.5], [-1.28, 4.11, 37.54], [-2.43, 6.12, 46.71], [-4.52, 5.06, 46.79], [-4.52, 5.07, 44.43], [-2.43, 6.12, 44.47], [-2.43, 6.12, 42.12], [-4.52, 5.07, 42.12], [-4.51, 5.08, 39.75], [-2.45, 6.14, 39.77], [-2.35, 6.05, 37.37], [-4.52, 5.03, 37.46], [-7.53, 0.85, 46.71], [-6.84, 9.28, 46.79], [-6.84, 9.29, 44.43], [-7.53, 0.85, 44.47], [-7.53, 0.85, 42.12], [-6.84, 9.28, 42.12], [-6.84, 9.27, 39.76], [-7.53, 0.85, 39.75], [-7.59, 0.95, 37.4], [-6.87, 9.31, 37.46], [-0.11, 1.9, 46.71], [-2.2, 0.84, 46.79], [-2.2, 0.85, 44.43], [-0.11, 1.9, 44.47], [-0.11, 1.9, 42.12], [-2.2, 0.85, 42.12], [-2.18, 0.85, 39.78], [-0.13, 1.9, 39.8], [-0.06, 1.9, 37.52], [-2.16, 0.78, 37.37], [-3.36, 2.96, 46.71], [-5.45, 1.9, 46.79], [-5.45, 1.9, 44.43], [-3.36, 2.95, 44.47], [-3.36, 2.96, 42.12], [-5.44, 1.9, 42.12], [-5.44, 1.91, 39.74], [-3.34, 2.94, 39.79], [-3.36, 3.01, 37.41], [-5.43, 1.99, 37.43]], "largest_force_eV_per_A": 0.013}, "notes_on_the_results": {"known_limit": "Against measurements of liquid metals on crystals with a gap, this method's works of separation did worse than predicting no change. They are those of ideal, clean faces, and can be many times the measured ones, above all on diamond, SiC and nitrides. ", "warnings": ["Y₂MoO₆'s bare levels, and so the dipole, are those of its partly filled plane, and may be far from a real surface's. So may the line-up, where the crystals hardly bond.", "The joined cell has rearranged, moving an atom of O in Y₂MoO₆ by 3.3 Å, and another search could end elsewhere."]}, "run_times": ["structure search with the learned potential PET-MAD and D3 (306 atoms): 1,800 s on 16 vCPUs (AMD EPYC).", "r²SCAN+rVV10 potentials and edges of a bulk crystal in our DFT code (36 atoms): 29 s on 16 vCPUs (Intel Xeon).", "HSE06 band edges of a bulk crystal in our DFT code (36 atoms): 14 s on 60 vCPUs (AMD EPYC).", "r²SCAN+rVV10 relaxation of a slab in our DFT code, 5 runs (90 to 306 atoms): 60 to 2,021 s each on 16 vCPUs (AMD EPYC).", "r²SCAN+rVV10 single point of a slab in our DFT code, 4 runs (216 to 306 atoms): 143 to 497 s each on 60 vCPUs (AMD EPYC, Intel Xeon).", "r²SCAN+rVV10 single point of a slab in our DFT code (90 atoms): 35 s on 16 vCPUs (AMD EPYC)."]}